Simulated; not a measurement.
{"formula": "Ag11Sb3", "space_group": "Amm2", "property": "plasma frequency and Fermi velocity", "method": {"name": "r²SCAN", "program": "The DFT code and BoltzTraP2 26.3.1", "known_error": "In our tests on 28 metals, its plasma frequencies missed the measured ones by 13% in the median and were mostly too high, most of all in the magnets Fe and FeSn, at 1.7 and 2.6 times the measured."}, "notes": ["BoltzTraP2 interpolated the bands from 946 irreducible k-points. The sums over the Fermi surface are at 300 K, without spin–orbit coupling. The plasma frequency is Drude's, unscreened. All electrons are taken to have one mean free path λ, which isn't calculated. Correlations that make electrons heavier are left out."], "values": {"plasma_frequency_eV": 3.37, "rms_fermi_velocity_1e5_m_per_s": 6.78, "resistivity_times_mean_free_path_1e-16_ohm_m2": 32.0, "lowest_plasma_frequency_eV": 2.33, "highest_plasma_frequency_eV": 4.42, "resistivity_times_mean_free_path_along_best_axis_1e-16_ohm_m2": 20.9, "resistivity_times_mean_free_path_along_worst_axis_1e-16_ohm_m2": 51.2}, "structure": {"cell": {"a": 4.823, "b": 21.146, "c": 5.237}, "sites": [["Ag", "2a", 0, 0, 0], ["Ag", "4d", 0, 0.0719, 0.4821], ["Ag", "4d", 0, 0.2147, 0.4819], ["Ag", "4e", 0.5, 0.0729, 0.1693], ["Ag", "4e", 0.5, 0.1477, 0.6464], ["Ag", "4e", 0.5, 0.2157, 0.1535], ["Sb", "2b", 0.5, 0, 0.6514], ["Sb", "4d", 0, 0.1433, 0.9897]], "relaxed_in": "r²SCAN", "starting_structure": "a guess, made by putting other elements into another crystal's structure, and relaxing or resizing it with learned potentials"}, "ground_state": {"method": "r²SCAN", "program": "dft", "energy_above_hull_meV_per_atom": 39, "magnetic_order": "none"}, "notes_on_the_results": {"notes": ["The plasma frequency is 4.42 eV along a, 3.02 along c and 2.33 along b, with a root mean square of 3.37. On their own k-mesh, these sums have 0.18 states per eV and atom at the Fermi level.", "The resistivity times λ is 20.9 × 10⁻¹⁶ Ω m² along a, 38.1 along c and 51.2 along b, with a harmonic mean of 32.0."]}, "run_times": {"this_property": ["r²SCAN single point with band energies, 8 runs (14 atoms, 160 k-points): from 13 s (bands at 60 k-points) to 1.9 min (bands at 473 k-points) on 16 vCPUs, summing to 7.2 min.", "BoltzTraP2, band interpolation and Boltzmann transport, 4 runs (14 atoms): from 5 s (6 bands, 369 irreducible k-points) to 11 s (6 bands, 946 irreducible k-points) on 4 vCPUs (AMD EPYC), summing to 29 s.", "Together these used 1.9 vCPU-hours."]}}